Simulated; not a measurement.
{"material": "Fm-3m NbN(100) on F-43m SiGe(110)", "family": "metals on semiconductors and insulators", "design": {"substrate": "SiGe", "film": "NbN", "fit": 1}, "method": "One abrupt interface between two stoichiometric slabs in vacuum, at 0 K, with the film strained to the substrate. Indices are on the axes of each space group's standard setting. Each crystal was relaxed beforehand in r²SCAN+rVV10 in VASP. The learned potential PET-MAD ranked its faces and endings, and with D3 chose the arrangement, and but for magnetic metals and some other magnets set the film's thinning and inner displacements and each slab's far face, which DFT holds as they are. r²SCAN+rVV10 in our DFT code (PAW, 480 eV, dipole correction) relaxed up to 6 Å on each side of the interface, and the same atoms of each slab alone, for up to three pairs of endings. The values are those of the pair with the highest work of separation less the cost of its two cuts, which is the potential's less what the bare slabs gain in DFT. Band edges are those of the unstrained bulk crystals in HSE06, plus any spin–orbit shift from r²SCAN in VASP, lined up by the atoms' potentials in each slab's middle, and followed to the interface along any field there.", "check_against_measurements": {"summary": "The barriers were compared with published measurements on 249 pairs, whatever face was measured and with a pair's two barriers related by its measured gap, and were 0.45 eV off for electrons and 0.53 for holes (root mean square), with the largest misses on wide gaps. Their differences between two substrates under one metal beat predicting none, though for electrons only narrowly without the gaps of over 5 eV, but those between two metals on one substrate didn't: they were 0.44 eV off against 0.38, though 70% of those measured at 0.2 eV or more had the right sign. The works were compared with those of 62 pairs, mostly from liquid drops on ceramics or glass and then raised by 28% (the median by which the solid metals' calculated surface energies exceed their liquids' measured surface tensions), and were 0.76 J/m² too high on average, most of all on nitrides, SiC and diamond, and their differences were worse than predicting none (1.04 against 0.54 J/m²). The dipole is unchecked. Where two metals' barriers were calculated to differ by 0.65 eV or more, the measured difference was typically a third of that, so a ranking of metals is the calculation's, and may not hold in real contacts. The 25 electron barriers that were calculated at 0.6 eV or less, with 1.5 eV or more for holes, were 0.5 eV too low on average. About a fifth of the library was added after this comparison: most of its magnets, ordered alloys and semimetals, every crystal of over 24 atoms, and those with Pr, Nd or a noble gas. Eleven electron barriers with those metals, seven of them Cr's, were then 0.77 eV off, or 0.43 without Cr on BN, which was 2.2 eV too low. Three more were stopped unfinished.", "properties": {"electron barrier": {"bar": "missed, with an error in a change of substrate of 0.63 eV, against a bar of 0.40 and 1.31 for predicting no change", "least_change_taken_as_resolved": "0.65 eV"}, "hole barrier": {"bar": "missed, with an error in a change of substrate of 0.80 eV, against a bar of 0.40 and 1.71 for predicting no change", "least_change_taken_as_resolved": "0.8 eV"}}, "failed": {"a barrier's change between two metals on one substrate": "an error of 0.44 eV, against a bar of 0.40 and 0.38 for predicting no change", "work of separation": "an error in a change of 1.04 J/m², against a bar of 0.45 and 0.54 for predicting no change"}}, "known_limit": "Against measurements of liquid metals on crystals with a gap, this method's works of separation did worse than predicting no change. They are those of ideal, clean faces, and can be many times the measured ones, above all on diamond, SiC and nitrides. Our DFT code often warns that a k-mesh, which is shifted off Γ, lacks the crystal's symmetry. For 107 bulk crystals with that warning, the HSE06 gaps were within 0.1 eV of VASP's. Its effect on the slabs is untested.", "warnings": ["Nothing tests how far the two crystals would react in time, or whether this interface could be grown. Other faces, endings or oxygen contents can give very different values."], "caution": "Some of these results are doubtful; see the notes after them.", "substrate": {"formula": "SiGe", "space_group": "F-43m", "lattice_lengths_A": [5.53, 5.53, 5.53], "face": "(110)", "cells_in_the_ending": 1, "outer_planes_before_relaxing": "SiGe, SiGe at 2.0 Å", "on_the_relaxed_bare_face": "each element's outermost atom lies at a depth of 0.0 Å for Ge and 0.8 Å for Si", "hse06_gap_eV": 1.01, "r2scan_rvv10_gap_without_spin_orbit_coupling_eV": 0.72, "spin_orbit_coupling_included": true, "bare_ionisation_energy_eV": 5.16, "bare_electron_affinity_eV": 4.15}, "film": {"formula": "NbN", "space_group": "Fm-3m", "lattice_lengths_A": [4.404, 4.404, 4.404], "face": "(100)", "cells_in_the_ending": 1, "outer_planes_before_relaxing": "NbN, NbN at 2.2 Å", "on_the_relaxed_bare_face": "each element's outermost atom lies at a depth of 0.0 Å for N and 0.4 Å for Nb", "note": "The lattice lengths are the unstrained crystal's, and the bare levels the strained film's.", "bare_work_function_eV": 3.14}, "fit": "9 cells of NbN(100) on 4 of SiGe(110), with [01-2] along [1-1-1], in 86.5 Å² and 212 atoms; the film is strained by +2.5% and −3.3% in the plane and +0.4% along its normal", "values": {"electron_barrier_eV": 1.07, "hole_barrier_eV": -0.06, "work_of_separation_J_per_m2": 1.78, "shortest_distance_across_A": 2.62, "interface_dipole_eV": -2.08}, "standard_errors": {"electron_barrier_eV": 0.2, "hole_barrier_eV": 0.2, "interface_dipole_eV": 0.2}, "definitions": {"electron_barrier_eV": "The substrate's conduction edge less the Fermi level.", "hole_barrier_eV": "The Fermi level less the substrate's valence edge.", "work_of_separation_J_per_m2": "The energy to part the interface into two relaxed slabs, with the film still strained.", "shortest_distance_across_A": "The shortest distance between an atom of the substrate and one of the film.", "interface_dipole_eV": "How far joining raises the film's levels against the substrate's, from where a common vacuum level puts them.", "standard_errors": "Rough allowances for tied endings, a field in a slab, charge in r²SCAN's bands or a semimetal's gap on the k-mesh. They aren't statistical, and leave out the method's own error."}, "search": ["the learned potential PET-MAD, with D3's dispersion, relaxed 32 placings, and has a work of separation of 1.74 J/m² for this one", "SiGe ends, before relaxing and in one cell of its face, in SiGe, SiGe at 2.0 Å", "NbN ends, before relaxing and in one cell of its face, in NbN, NbN at 2.2 Å", "the far face of SiGe, away from the interface, is capped with hydrogen, which the count of atoms includes"], "other_endings": [], "bonding": "shortest distance across 2.62 Å (Nb–Si, the film's atom first); contacts within 1.17 times their covalent radii and 0.7 Å of both atoms' shortest: Nb–Si 5.8 per nm² at 2.62–2.87 Å, Nb–Ge 5.8 per nm² at 2.66–3.01 Å", "structure": {"cell_A": [[7.821, 5.53, 0.0], [-7.821, 5.53, 0.0], [0.0, 0.0, 50.4]], "symbols": "Ge Si Ge Si Ge Si Ge Si Ge Si Ge Si Ge Si Ge Si Ge Si Ge Si Ge Si Ge Si H H Ge Si Ge Si Ge Si Ge Si Ge Si Ge Si Ge Si Ge Si Ge Si Ge Si Ge Si Ge Si H H Ge Si Ge Si Ge Si Ge Si Ge Si Ge Si Ge Si Ge Si Ge Si Ge Si Ge Si Ge Si H H Ge Si Ge Si Ge Si Ge Si Ge Si Ge Si Ge Si Ge Si Ge Si Ge Si Ge Si Ge Si H H Nb N Nb N Nb N Nb N Nb N Nb N Nb N Nb N Nb N Nb N Nb N Nb N Nb N Nb N Nb N Nb N Nb N Nb N Nb N Nb N Nb N Nb N Nb N Nb N Nb N Nb N Nb N Nb N Nb N Nb N Nb N Nb N Nb N Nb N Nb N Nb N Nb N Nb N Nb N Nb N Nb N Nb N Nb N Nb N Nb N Nb N Nb N Nb N Nb N Nb N Nb N Nb N Nb N Nb N", "substrate_atoms": 104, "positions_from_the_learned_potential_A": [[-1.95, 8.28, 8.21], [0.01, 6.93, 8.2], [-3.9, 5.53, 10.13], [5.87, 4.15, 10.13], [-1.95, 8.3, 12.09], [-3.91, 6.91, 12.08], [-3.91, 5.53, 14.04], [-1.96, 9.68, 14.04], [-1.96, 8.3, 16.0], [-3.91, 6.91, 16.0], [3.91, 5.53, 17.95], [5.87, 4.15, 17.95], [-1.96, 8.3, 19.91], [-3.91, 6.91, 19.91], [-3.91, 5.53, 21.86], [5.87, 4.15, 21.86], [-1.96, 8.3, 23.82], [-3.91, 6.91, 23.82], [-3.9, 5.55, 25.79], [-1.97, 9.66, 25.79], [-1.95, 8.29, 27.78], [-3.93, 6.9, 27.79], [-3.91, 5.38, 29.62], [5.87, 4.28, 29.64], [-1.95, 9.17, 6.96], [0.01, 6.05, 6.99], [1.96, 2.75, 8.21], [-3.9, 6.93, 8.2], [-7.81, 5.53, 10.13], [1.96, 4.15, 10.13], [1.96, 2.77, 12.09], [0.0, 1.38, 12.08], [0.0, 0.0, 14.04], [1.96, 4.15, 14.04], [1.96, 2.77, 16.0], [-0.0, 1.38, 16.0], [-0.0, 5.53, 17.95], [1.96, 4.15, 17.95], [1.96, 2.77, 19.91], [0.0, 1.38, 19.91], [0.0, 0.0, 21.86], [1.96, 4.15, 21.86], [1.96, 2.77, 23.82], [0.0, 1.38, 23.82], [-0.01, 11.05, 25.77], [1.95, 4.13, 25.79], [1.95, 2.75, 27.76], [-0.01, 1.37, 27.72], [0.09, 0.13, 29.76], [2.0, 4.2, 29.64], [1.96, 3.64, 6.96], [-3.9, 6.05, 6.99], [1.96, 8.28, 8.21], [3.92, 6.93, 8.2], [0.01, 5.53, 10.13], [-5.86, 4.15, 10.13], [1.96, 8.3, 12.09], [0.0, 6.91, 12.08], [0.0, 5.53, 14.04], [1.96, 9.68, 14.04], [1.96, 8.3, 16.0], [0.0, 6.91, 16.0], [-0.0, 11.06, 17.95], [1.96, 9.68, 17.95], [1.96, 8.3, 19.91], [0.0, 6.91, 19.91], [0.0, 5.53, 21.86], [1.96, 9.68, 21.86], [1.96, 8.3, 23.82], [0.0, 6.91, 23.82], [0.0, 5.54, 25.78], [-5.86, 4.16, 25.78], [1.95, 8.29, 27.72], [-0.01, 6.9, 27.76], [-0.03, 5.48, 29.64], [1.84, 9.54, 29.77], [1.96, 9.17, 6.96], [3.92, 6.05, 6.99], [-1.95, 2.75, 8.21], [0.01, 1.4, 8.2], [3.92, 5.53, 10.13], [-1.95, 4.15, 10.13], [-1.95, 2.77, 12.09], [3.91, 6.91, 12.08], [3.91, 5.53, 14.04], [-1.96, 4.15, 14.04], [-1.96, 2.77, 16.0], [3.91, 6.91, 16.0], [-3.91, 5.53, 17.95], [-1.96, 4.15, 17.95], [-1.96, 2.77, 19.91], [3.91, 6.91, 19.91], [3.91, 5.53, 21.86], [-1.96, 4.15, 21.86], [-1.96, 2.77, 23.82], [3.91, 6.91, 23.82], [3.9, 5.52, 25.76], [-1.95, 4.16, 25.76], [-1.96, 2.74, 27.68], [3.9, 6.93, 27.68], [3.91, 5.67, 29.67], [-1.96, 3.99, 29.68], [-1.95, 3.64, 6.96], [0.01, 0.52, 6.99], [4.56, 4.07, 43.17], [-1.09, 9.91, 43.44], [-1.09, 9.91, 41.24], [4.56, 4.07, 41.05], [4.56, 4.07, 38.88], [-1.09, 9.9, 38.88], [-1.38, 10.02, 36.75], [4.27, 4.29, 36.68], [4.46, 4.1, 34.45], [-1.2, 10.04, 34.5], [-1.33, 9.95, 32.25], [4.32, 4.2, 32.32], [-5.0, 7.14, 43.17], [-2.82, 7.45, 43.44], [-2.83, 7.45, 41.24], [-5.0, 7.14, 41.05], [-5.0, 7.14, 38.88], [-2.83, 7.44, 38.88], [-2.96, 7.7, 36.75], [-5.14, 7.31, 36.63], [-5.16, 7.24, 34.32], [-3.01, 7.52, 34.52], [-2.95, 7.61, 32.35], [-5.17, 7.24, 32.15], [1.08, 10.22, 43.17], [-4.56, 4.99, 43.44], [-4.57, 4.99, 41.24], [1.08, 10.21, 41.05], [1.08, 10.21, 38.88], [-4.57, 4.99, 38.88], [-4.85, 5.13, 36.72], [0.76, 10.43, 36.74], [-6.77, 4.8, 34.56], [-4.6, 5.08, 34.45], [-4.72, 5.14, 32.22], [0.9, 10.33, 32.45], [1.95, 5.92, 43.17], [4.13, 6.22, 43.44], [4.13, 6.22, 41.24], [1.95, 5.91, 41.05], [1.95, 5.91, 38.88], [4.12, 6.22, 38.88], [3.86, 6.42, 36.75], [1.68, 6.11, 36.69], [1.9, 6.11, 34.43], [4.08, 6.27, 34.54], [3.95, 6.36, 32.33], [1.81, 6.05, 32.27], [0.22, 3.46, 43.17], [2.39, 3.76, 43.44], [2.39, 3.76, 41.24], [0.21, 3.45, 41.05], [0.21, 3.45, 38.88], [2.38, 3.76, 38.88], [2.14, 3.93, 36.77], [0.01, 3.65, 36.63], [0.03, 3.49, 34.36], [2.22, 3.9, 34.54], [2.19, 3.79, 32.3], [0.07, 3.57, 32.19], [6.3, 6.53, 43.17], [0.65, 1.31, 43.44], [0.65, 1.3, 41.24], [6.3, 6.53, 41.05], [6.3, 6.52, 38.88], [0.65, 1.3, 38.88], [0.48, 1.54, 36.77], [6.09, 6.71, 36.66], [-1.62, 1.19, 34.37], [0.53, 1.39, 34.53], [0.46, 1.4, 32.32], [6.12, 6.62, 32.22], [-0.65, 7.76, 43.17], [1.52, 8.06, 43.44], [1.52, 8.06, 41.24], [-0.66, 7.75, 41.05], [-0.66, 7.75, 38.88], [1.52, 8.06, 38.88], [1.41, 8.32, 36.72], [-0.77, 7.92, 36.62], [-0.86, 7.83, 34.34], [1.29, 8.19, 34.49], [1.47, 8.26, 32.28], [-0.74, 7.87, 32.16], [-2.39, 5.3, 43.17], [-0.22, 5.61, 43.44], [-0.22, 5.61, 41.24], [-2.39, 5.3, 41.05], [-2.39, 5.29, 38.88], [-0.22, 5.6, 38.88], [-0.5, 5.75, 36.74], [-2.71, 5.53, 36.71], [-2.4, 5.45, 34.49], [-0.24, 5.69, 34.53], [-0.36, 5.79, 32.32], [-2.5, 5.43, 32.35], [3.69, 8.37, 43.17], [-1.96, 3.15, 43.44], [-1.96, 3.15, 41.24], [3.69, 8.37, 41.05], [3.69, 8.37, 38.88], [-1.96, 3.14, 38.88], [-2.11, 3.39, 36.76], [-4.25, 3.04, 36.63], [3.49, 8.4, 34.37], [-2.17, 3.29, 34.54], [-2.04, 3.25, 32.3], [3.62, 8.5, 32.2]], "relaxed_positions_A": [[-1.95, 8.28, 8.21], [0.01, 6.93, 8.2], [-3.9, 5.53, 10.13], [5.87, 4.15, 10.13], [-1.95, 8.3, 12.09], [-3.91, 6.91, 12.08], [-3.91, 5.53, 14.04], [-1.96, 9.68, 14.04], [-1.96, 8.3, 16.0], [-3.91, 6.91, 16.0], [3.91, 5.53, 17.95], [5.87, 4.15, 17.95], [-1.96, 8.3, 19.91], [-3.91, 6.91, 19.91], [-3.91, 5.53, 21.86], [5.87, 4.15, 21.86], [-1.96, 8.3, 23.82], [-3.91, 6.91, 23.82], [-3.9, 5.54, 25.78], [-1.97, 9.67, 25.78], [-1.95, 8.3, 27.76], [-3.92, 6.91, 27.75], [-3.84, 5.41, 29.61], [5.79, 4.28, 29.62], [-1.95, 9.17, 6.96], [0.01, 6.05, 6.99], [1.96, 2.75, 8.21], [-3.9, 6.93, 8.2], [-7.81, 5.53, 10.13], [1.96, 4.15, 10.13], [1.96, 2.77, 12.09], [0.0, 1.38, 12.08], [0.0, 0.0, 14.04], [1.96, 4.15, 14.04], [1.96, 2.77, 16.0], [0.0, 1.38, 16.0], [0.0, 5.53, 17.95], [1.96, 4.15, 17.95], [1.96, 2.77, 19.91], [0.0, 1.38, 19.91], [0.0, 0.0, 21.86], [1.96, 4.15, 21.86], [1.96, 2.77, 23.82], [0.0, 1.38, 23.82], [-0.01, 11.04, 25.77], [1.95, 4.13, 25.78], [1.95, 2.74, 27.74], [-0.01, 1.37, 27.71], [0.07, 0.13, 29.77], [2.0, 4.17, 29.65], [1.96, 3.64, 6.96], [-3.9, 6.05, 6.99], [1.96, 8.28, 8.21], [3.92, 6.93, 8.2], [0.01, 5.53, 10.13], [-5.86, 4.15, 10.13], [1.96, 8.3, 12.09], [0.0, 6.91, 12.08], [0.0, 5.53, 14.04], [1.96, 9.68, 14.04], [1.96, 8.3, 16.0], [0.0, 6.91, 16.0], [0.0, 11.06, 17.95], [1.96, 9.68, 17.95], [1.96, 8.3, 19.91], [0.0, 6.91, 19.91], [0.0, 5.53, 21.86], [1.96, 9.68, 21.86], [1.96, 8.3, 23.82], [0.0, 6.91, 23.82], [0.01, 5.54, 25.77], [-5.86, 4.17, 25.77], [1.96, 8.31, 27.71], [0.0, 6.93, 27.73], [-0.01, 5.5, 29.6], [1.85, 9.59, 29.76], [1.96, 9.17, 6.96], [3.92, 6.05, 6.99], [-1.95, 2.75, 8.21], [0.01, 1.4, 8.2], [3.92, 5.53, 10.13], [-1.95, 4.15, 10.13], [-1.95, 2.77, 12.09], [3.91, 6.91, 12.08], [3.91, 5.53, 14.04], [-1.96, 4.15, 14.04], [-1.96, 2.77, 16.0], [3.91, 6.91, 16.0], [-3.91, 5.53, 17.95], [-1.96, 4.15, 17.95], [-1.96, 2.77, 19.91], [3.91, 6.91, 19.91], [3.91, 5.53, 21.86], [-1.96, 4.15, 21.86], [-1.96, 2.77, 23.82], [3.91, 6.91, 23.82], [3.9, 5.52, 25.76], [-1.94, 4.16, 25.76], [-1.95, 2.73, 27.66], [3.9, 6.95, 27.67], [3.86, 5.69, 29.65], [-1.91, 4.0, 29.66], [-1.95, 3.64, 6.96], [0.01, 0.52, 6.99], [4.41, 4.16, 43.16], [-1.24, 9.99, 43.44], [-1.25, 9.99, 41.24], [4.4, 4.15, 41.05], [4.4, 4.15, 38.88], [-1.25, 9.99, 38.88], [-1.33, 9.84, 36.71], [4.4, 4.15, 36.71], [4.39, 4.18, 34.47], [-1.23, 9.99, 34.46], [-1.25, 9.83, 32.12], [4.36, 4.16, 32.4], [-5.15, 7.23, 43.16], [-2.98, 7.53, 43.44], [-2.98, 7.53, 41.24], [-5.16, 7.22, 41.05], [-5.16, 7.22, 38.88], [-2.99, 7.53, 38.88], [-2.92, 7.52, 36.73], [-5.14, 7.26, 36.65], [-5.21, 7.22, 34.32], [-3.09, 7.56, 34.45], [-2.85, 7.55, 32.29], [-5.12, 7.18, 32.13], [0.93, 10.3, 43.16], [-4.72, 5.08, 43.44], [-4.72, 5.07, 41.24], [0.93, 10.3, 41.05], [0.93, 10.29, 38.88], [-4.72, 5.07, 38.88], [-4.86, 5.0, 36.65], [0.76, 10.45, 36.77], [-6.82, 4.68, 34.63], [-4.66, 5.05, 34.4], [-4.7, 5.11, 32.11], [0.96, 10.28, 32.51], [1.8, 6.0, 43.16], [3.97, 6.3, 43.44], [3.97, 6.3, 41.24], [1.8, 5.99, 41.05], [1.79, 5.99, 38.88], [3.97, 6.3, 38.88], [3.89, 6.31, 36.7], [1.68, 6.12, 36.72], [1.94, 6.08, 34.53], [4.14, 6.28, 34.51], [3.97, 6.37, 32.29], [1.83, 6.01, 32.37], [0.06, 3.54, 43.16], [2.23, 3.85, 43.44], [2.23, 3.85, 41.24], [0.06, 3.54, 41.05], [0.06, 3.53, 38.88], [2.23, 3.84, 38.88], [2.31, 3.97, 36.72], [0.15, 3.66, 36.6], [0.07, 3.43, 34.35], [2.22, 3.88, 34.5], [2.14, 3.66, 32.26], [0.04, 3.59, 32.19], [6.14, 6.61, 43.16], [0.5, 1.39, 43.44], [0.49, 1.39, 41.24], [6.14, 6.61, 41.05], [6.14, 6.61, 38.88], [0.49, 1.38, 38.88], [0.45, 1.57, 36.78], [6.14, 6.55, 36.68], [-1.53, 1.19, 34.43], [0.58, 1.28, 34.53], [0.45, 1.37, 32.27], [6.11, 6.57, 32.29], [-0.81, 7.84, 43.16], [1.36, 8.15, 43.44], [1.36, 8.15, 41.24], [-0.81, 7.84, 41.05], [-0.81, 7.84, 38.88], [1.36, 8.14, 38.88], [1.44, 8.32, 36.7], [-0.7, 7.79, 36.57], [-0.89, 7.77, 34.27], [1.3, 8.12, 34.46], [1.59, 8.24, 32.16], [-0.66, 7.85, 32.03], [-2.55, 5.38, 43.16], [-0.37, 5.69, 43.44], [-0.38, 5.69, 41.24], [-2.55, 5.38, 41.05], [-2.55, 5.38, 38.88], [-0.38, 5.68, 38.88], [-0.48, 5.68, 36.66], [-2.67, 5.34, 36.75], [-2.43, 5.48, 34.56], [-0.25, 5.62, 34.46], [-0.34, 5.86, 32.24], [-2.46, 5.39, 32.42], [3.54, 8.46, 43.16], [-2.11, 3.23, 43.44], [-2.11, 3.23, 41.24], [3.53, 8.45, 41.05], [3.53, 8.45, 38.88], [-2.12, 3.23, 38.88], [-1.99, 3.22, 36.71], [-4.18, 2.92, 36.62], [3.51, 8.36, 34.29], [-2.16, 3.3, 34.5], [-2.04, 3.22, 32.24], [3.67, 8.49, 32.07]], "largest_force_eV_per_A": 0.104}, "notes_on_the_results": {"warnings": ["Alone, the slab of SiGe has states deep in its gap, as a face that isn't fully reconstructed does. Its bare levels, the dipole and the work may therefore be far from a real surface's, and so may the line-up where the crystals hardly bond.", "The Fermi level has reached r²SCAN's own valence band, whose carriers hold it back, so the barriers are less sure. The edges are read just behind the relaxed atoms.", "A negative barrier's size isn't reliable, since the edges were corrected after the charge had settled, and the k-mesh misses the band's extremum. It means that there is little or no barrier, and that the other is about the gap."]}, "run_times": ["structure search with the learned potential PET-MAD and D3 (212 atoms): 421 s on 16 vCPUs (AMD EPYC).", "r²SCAN+rVV10 potentials and edges of a bulk crystal in our DFT code (2 atoms): 3 s on 16 vCPUs (AMD EPYC).", "HSE06 band edges of a bulk crystal in our DFT code (2 atoms): 4 s on 16 vCPUs (AMD EPYC).", "r²SCAN+rVV10 relaxation of a slab in our DFT code, 3 runs (104 to 212 atoms): 67 to 1,480 s each on 16 vCPUs (AMD EPYC).", "r²SCAN+rVV10 single point of a slab in our DFT code (212 atoms): 212 s on 60 vCPUs (AMD EPYC).", "r²SCAN+rVV10 single point of a slab in our DFT code, 2 runs (104 to 108 atoms): 90 to 196 s each on 16 vCPUs (AMD EPYC)."]}